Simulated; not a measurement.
{"material": "P2₁/m Bi₂In₄S₉(001) on R-3m Bi₂Te₃(0001)", "family": "junctions of semiconductors and insulators", "design": {"substrate": "Bi2Te3", "film": "Bi2In4S9", "fit": 1}, "method": "One abrupt interface between two stoichiometric slabs in vacuum, at 0 K, with the film strained to the substrate. Indices are on the axes of each space group's standard setting. Each crystal was relaxed beforehand in r²SCAN+rVV10 in VASP. The learned potential PET-MAD ranked its faces and endings, and with D3 chose the arrangement, and but for magnetic metals and some other magnets set the film's thinning and inner displacements and each slab's far face, which DFT holds as they are. r²SCAN+rVV10 in our DFT code (PAW, 480 eV, dipole correction) relaxed up to 6 Å on each side of the interface, and the same atoms of each slab alone, for up to three pairs of endings. The values are those of the pair with the highest work of separation less the cost of its two cuts, which is the potential's less what the bare slabs gain in DFT. Band edges are those of the unstrained bulk crystals in HSE06, plus any spin–orbit shift, lined up by the atoms' potentials in each slab's middle, and followed to the interface along any field there. The spin–orbit shifts of Bi₂Te₃ and Bi₂In₄S₉ are HSE06's own, on that build. They're how far the whole zone's edges move, against the mean potential, when the coupling is turned on.", "check_against_measurements": {"summary": "The valence offsets were compared with published measurements on 103 pairs, whatever face was measured, and the conduction offsets on 40, many of them derived from measured gaps. They were 0.91 and 0.93 eV off (root mean square). Half of the valence offsets were within 0.38 eV, but 19 missed by over 1 eV, and the worst by 3.9 eV. Sorted afterwards, those with a face that is said to be made neutral by a partly filled plane, or with a warning of a field, did no better than predicting no change, and those with a gap of over 6 eV were about 1.2 eV off. The work and the dipole are unchecked. About a fifth of the library was added after this comparison: most of its magnets, ordered alloys and semimetals, every crystal of over 24 atoms, and those with Pr, Nd or a noble gas.", "properties": {"valence offset": {"bar": "missed, with a mean error in a change of 0.92 eV, against a bar of 0.35 and 1.76 for predicting no change", "least_change_taken_as_resolved": "0.95 eV"}, "conduction offset": {"bar": "missed, with a mean error in a change of 0.70 eV, against a bar of 0.35 and 1.42 for predicting no change", "least_change_taken_as_resolved": "0.95 eV"}}}, "known_limit": "Our DFT code often warns that a k-mesh, which is shifted off Γ, lacks the crystal's symmetry. For 107 bulk crystals with that warning, the HSE06 gaps were within 0.1 eV of VASP's. Its effect on the slabs is untested.", "warnings": ["Only those faces of Bi₂In₄S₉ that have small cells were tried, so it may have one of lower energy.", "Nothing tests how far the two crystals would react in time, or whether this interface could be grown. Other faces, endings or oxygen contents can give very different values."], "caution": "Some of these results are doubtful; see the notes after them.", "substrate": {"formula": "Bi2Te3", "space_group": "R-3m", "lattice_lengths_A": [4.393, 4.393, 31.582], "face": "(0001)", "cells_in_the_ending": 1, "outer_planes_before_relaxing": "Te, Bi at 1.7 Å", "on_the_relaxed_bare_face": "each element's outermost atom lies at a depth of 0.0 Å for Te and 1.7 Å for Bi", "hse06_gap_eV": 0.08, "r2scan_rvv10_gap_without_spin_orbit_coupling_eV": 0.72, "spin_orbit_coupling_included": true, "bare_ionisation_energy_eV": 5.3, "bare_electron_affinity_eV": 5.22}, "film": {"formula": "Bi2In4S9", "space_group": "P2_1/m", "lattice_lengths_A": [11.127, 3.925, 16.244], "face": "(001)", "cells_in_the_ending": 1, "outer_planes_before_relaxing": "S, BiS at 0.4 Å, In at 0.8 Å, S at 1.8 Å", "on_the_relaxed_bare_face": "each element's outermost atom lies at a depth of 0.0 Å for S, 0.9 Å for In and 1.5 Å for Bi", "note": "The lattice lengths are the unstrained crystal's, and the bare levels the strained film's.", "hse06_gap_eV": 2.17, "r2scan_rvv10_gap_without_spin_orbit_coupling_eV": 2.06, "spin_orbit_coupling_included": true, "bare_ionisation_energy_eV": 6.42, "bare_electron_affinity_eV": 4.24}, "fit": "2 cells of Bi₂In₄S₉(001) on 5 of Bi₂Te₃(0001), with [010] along [10-10], in 83.6 Å² and 195 atoms; the film is strained by −1.3% and −3.1% in the plane and +2.1% along its normal", "values": {"valence_offset_eV": -0.83, "conduction_offset_eV": 1.26, "work_of_separation_J_per_m2": 0.25, "shortest_distance_across_A": 3.52, "interface_dipole_eV": 0.29, "alignment": "straddling (type I), with the lower conduction edge in Bi₂Te₃ and the higher valence edge in Bi₂Te₃"}, "standard_errors": {"work_of_separation_J_per_m2": 0.04, "valence_offset_eV": 0.08, "conduction_offset_eV": 0.08, "interface_dipole_eV": 0.03, "shortest_distance_across_A": 0.02}, "definitions": {"valence_offset_eV": "The film's valence edge less the substrate's.", "conduction_offset_eV": "The film's conduction edge less the substrate's.", "work_of_separation_J_per_m2": "The energy to part the interface into two relaxed slabs, with the film still strained.", "shortest_distance_across_A": "The shortest distance between an atom of the substrate and one of the film.", "interface_dipole_eV": "How far joining raises the film's levels against the substrate's, from where a common vacuum level puts them.", "standard_errors": "Rough allowances for tied endings, a field in a slab, charge in r²SCAN's bands or a semimetal's gap on the k-mesh. They aren't statistical, and leave out the method's own error."}, "search": ["the learned potential PET-MAD, with D3's dispersion, relaxed 48 placings of 3 pairs of endings, and has a work of separation of 0.24 J/m² for this one", "Bi₂Te₃ ends, before relaxing and in one cell of its face, in Te, Bi at 1.7 Å", "Bi₂In₄S₉ ends, before relaxing and in one cell of its face, in S, BiS at 0.4 Å, In at 0.8 Å, S at 1.8 Å"], "other_endings": null, "bonding": "shortest distance across 3.52 Å (S–Te, the film's atom first); contacts within 1.17 times their covalent radii and 0.7 Å of both atoms' shortest: none", "structure": {"cell_A": [[0.0, 7.609, 0.0], [-10.983, -3.805, 0.0], [0.0, 0.0, 76.8]], "symbols": "Te Bi Te Bi Te Te Bi Te Bi Te Te Bi Te Bi Te Te Bi Te Bi Te Te Bi Te Bi Te Te Bi Te Bi Te Te Bi Te Bi Te Te Bi Te Bi Te Te Bi Te Bi Te Te Bi Te Bi Te Te Bi Te Bi Te Te Bi Te Bi Te Te Bi Te Bi Te Te Bi Te Bi Te Te Bi Te Bi Te S S Bi In S In S S S In Bi S S In S S In S S Bi In S S S In S In Bi S S S S Bi In S In S S S In Bi S S In S S In S S Bi In S S S In S In Bi S S S S Bi In S In S S S In Bi S S In S S In S S Bi In S S S In S In Bi S S S S Bi In S In S S S In Bi S S In S S In S S Bi In S S S In S In Bi S S", "substrate_atoms": 75, "positions_from_the_learned_potential_A": [[-8.78, 0.0, 6.88], [-6.58, 1.27, 8.59], [-8.78, 2.54, 10.65], [-8.79, 0.0, 12.69], [-6.59, 1.27, 14.4], [-8.79, 2.54, 17.42], [-6.59, 3.8, 19.14], [-6.59, 1.27, 21.17], [-8.79, 2.54, 23.21], [-6.59, 3.8, 24.93], [-6.59, 1.27, 27.94], [-8.79, 2.54, 29.66], [-8.8, 0.02, 31.7], [-6.59, 1.25, 33.72], [-8.73, 2.56, 35.41], [-4.39, 0.0, 6.88], [-2.19, 1.27, 8.59], [-4.39, 2.54, 10.65], [-4.39, 0.0, 12.69], [-2.2, 1.27, 14.4], [-4.39, 2.54, 17.42], [-2.2, 3.8, 19.14], [-2.2, 1.27, 21.17], [-4.39, 2.54, 23.21], [-2.2, 3.8, 24.93], [-2.2, 1.27, 27.94], [-4.39, 2.54, 29.66], [-4.39, -0.03, 31.69], [-2.22, 1.25, 33.75], [-4.37, 2.5, 35.45], [-6.58, 3.81, 6.88], [-4.39, 5.08, 8.59], [-6.59, -1.26, 10.65], [-6.59, 3.8, 12.69], [-4.39, 5.07, 14.4], [-6.59, -1.27, 17.42], [-4.39, -0.0, 19.14], [-4.39, 5.07, 21.17], [-6.59, -1.27, 23.21], [-4.39, -0.0, 24.93], [-4.39, 5.07, 27.94], [-6.59, -1.27, 29.66], [-6.58, 3.83, 31.73], [-4.39, 5.06, 33.8], [-6.65, -1.27, 35.45], [-10.98, -3.8, 6.88], [-8.78, -2.53, 8.59], [-10.98, -1.26, 10.65], [-10.98, -3.8, 12.69], [-8.79, -2.54, 14.4], [-10.98, -1.27, 17.42], [-8.79, -0.0, 19.14], [-8.79, -2.54, 21.17], [-10.98, -1.27, 23.21], [-8.79, -0.0, 24.93], [-8.79, -2.54, 27.94], [-0.0, 2.54, 29.66], [-0.0, 7.61, 31.67], [-8.8, -2.54, 33.74], [-0.06, 2.55, 35.45], [-2.19, 3.81, 6.88], [-10.98, 1.27, 8.59], [-2.19, 6.34, 10.65], [-2.2, 3.8, 12.69], [-0.0, 5.07, 14.4], [-2.2, 6.34, 17.42], [-0.0, 7.61, 19.14], [-0.0, 5.07, 21.17], [-2.2, 6.34, 23.21], [-0.0, 7.61, 24.93], [-10.98, 1.27, 27.94], [-2.2, 6.34, 29.66], [-2.2, 3.81, 31.72], [-0.02, 5.1, 33.78], [-2.18, 6.36, 35.54], [-4.29, 2.65, 69.92], [-8.65, 4.55, 69.43], [-6.25, 4.55, 68.4], [-2.8, 0.75, 69.04], [-1.02, 2.65, 68.73], [-9.48, -1.15, 67.85], [-7.05, -1.16, 66.71], [-3.4, 0.75, 66.56], [-10.38, -3.06, 66.24], [-1.77, 2.65, 66.17], [-6.52, 4.54, 64.06], [-1.29, 2.65, 63.73], [-4.68, 2.64, 63.68], [-10.58, -3.06, 63.68], [-8.65, -1.15, 63.27], [-6.52, 4.56, 61.44], [-4.58, 2.67, 61.03], [-10.49, -3.03, 61.03], [-2.89, 0.76, 60.98], [-8.65, -1.13, 60.66], [-1.68, 0.73, 58.86], [-5.69, 2.64, 58.76], [-0.36, 2.64, 58.05], [-8.31, 4.57, 57.19], [-5.69, 0.74, 57.1], [-3.14, 0.76, 56.73], [-1.69, 2.65, 55.67], [-8.6, -1.12, 55.35], [-5.96, 2.64, 55.18], [-0.14, 0.73, 54.8], [-2.84, 2.68, 53.36], [-8.01, 4.57, 52.98], [-5.37, 0.72, 52.82], [-1.29, 0.76, 52.49], [-10.82, -1.16, 51.43], [-8.27, -1.14, 51.06], [-5.65, 2.64, 50.98], [-2.62, 0.77, 50.11], [-8.27, 4.57, 49.4], [-1.3, 2.67, 49.3], [-5.32, 0.74, 47.51], [-0.09, 2.65, 47.18], [-3.48, 2.64, 47.13], [-9.38, -3.06, 47.13], [-7.45, -1.15, 46.73], [-5.32, 0.75, 44.89], [-3.38, 2.67, 44.48], [-9.29, -3.03, 44.48], [-1.69, 0.76, 44.43], [-7.45, -1.13, 44.11], [-1.24, 0.74, 41.97], [-3.57, 2.67, 41.9], [-10.6, -1.17, 41.55], [-6.91, 4.6, 41.47], [-4.5, 0.79, 40.33], [-2.0, 0.77, 39.35], [-0.22, 2.64, 39.05], [-7.71, -1.13, 39.76], [-5.42, 2.69, 38.78], [-9.63, -3.09, 38.3], [-4.29, -1.15, 69.92], [-8.65, 0.75, 69.43], [-6.25, 0.74, 68.4], [-2.8, 4.55, 69.04], [-1.02, 6.45, 68.73], [-9.48, 2.65, 67.85], [-7.05, 2.65, 66.71], [-3.4, 4.55, 66.56], [-10.38, 0.74, 66.24], [-1.77, 6.46, 66.17], [-6.52, 0.74, 64.06], [-1.29, 6.45, 63.73], [-4.68, -1.16, 63.68], [-10.58, 0.74, 63.68], [-8.65, 2.66, 63.27], [-6.52, 0.75, 61.44], [-4.58, -1.13, 61.03], [-10.49, 0.77, 61.03], [-2.89, 4.57, 60.98], [-8.65, 2.68, 60.66], [-1.68, 4.54, 58.86], [-5.69, -1.16, 58.76], [-0.36, 6.44, 58.05], [-8.31, 0.77, 57.19], [-5.69, 4.55, 57.1], [-3.14, 4.56, 56.73], [-1.69, 6.45, 55.67], [-8.6, 2.68, 55.35], [-5.96, -1.16, 55.18], [-0.14, 4.54, 54.8], [-2.84, 6.48, 53.36], [-8.01, 0.77, 52.98], [-5.37, 4.52, 52.82], [-1.29, 4.56, 52.49], [-10.82, 2.64, 51.43], [-8.27, 2.67, 51.06], [-5.65, -1.17, 50.98], [-2.62, 4.57, 50.11], [-8.27, 0.76, 49.4], [-1.3, 6.48, 49.3], [-5.32, 4.54, 47.51], [-0.09, 6.45, 47.18], [-3.48, -1.16, 47.13], [-9.38, 0.74, 47.13], [-7.45, 2.66, 46.73], [-5.32, 4.56, 44.89], [-3.38, -1.13, 44.48], [-9.29, 0.77, 44.48], [-1.69, 4.57, 44.43], [-7.45, 2.68, 44.11], [-1.23, 4.53, 41.98], [-3.55, -1.12, 41.91], [-10.6, 2.64, 41.55], [-6.91, 0.72, 41.48], [-4.5, 4.58, 40.33], [-2.0, 4.54, 39.37], [-0.28, 6.45, 39.07], [-7.82, 2.68, 39.85], [-5.27, -1.12, 38.75], [-9.65, 0.75, 38.3]], "relaxed_positions_A": [[-8.78, 0.0, 6.88], [-6.58, 1.27, 8.59], [-8.78, 2.54, 10.65], [-8.79, 0.0, 12.69], [-6.59, 1.27, 14.4], [-8.79, 2.54, 17.42], [-6.59, 3.8, 19.14], [-6.59, 1.27, 21.17], [-8.79, 2.54, 23.21], [-6.59, 3.8, 24.93], [-6.59, 1.27, 27.94], [-8.79, 2.54, 29.66], [-8.8, 0.01, 31.69], [-6.59, 1.24, 33.71], [-8.73, 2.54, 35.41], [-4.39, 0.0, 6.88], [-2.19, 1.27, 8.59], [-4.39, 2.54, 10.65], [-4.39, 0.0, 12.69], [-2.2, 1.27, 14.4], [-4.39, 2.54, 17.42], [-2.2, 3.8, 19.14], [-2.2, 1.27, 21.17], [-4.39, 2.54, 23.21], [-2.2, 3.8, 24.93], [-2.2, 1.27, 27.94], [-4.39, 2.54, 29.66], [-4.39, -0.03, 31.69], [-2.21, 1.26, 33.73], [-4.37, 2.5, 35.43], [-6.58, 3.81, 6.88], [-4.39, 5.08, 8.59], [-6.59, -1.26, 10.65], [-6.59, 3.8, 12.69], [-4.39, 5.07, 14.4], [-6.59, -1.27, 17.42], [-4.39, 0.0, 19.14], [-4.39, 5.07, 21.17], [-6.59, -1.27, 23.21], [-4.39, 0.0, 24.93], [-4.39, 5.07, 27.94], [-6.59, -1.27, 29.66], [-6.58, 3.82, 31.73], [-4.39, 5.05, 33.78], [-6.64, -1.29, 35.44], [-10.98, -3.8, 6.88], [-8.78, -2.53, 8.59], [-10.98, -1.26, 10.65], [-10.98, -3.8, 12.69], [-8.79, -2.54, 14.4], [-10.98, -1.27, 17.42], [-8.79, 0.0, 19.14], [-8.79, -2.54, 21.17], [-10.98, -1.27, 23.21], [-8.79, 0.0, 24.93], [-8.79, -2.54, 27.94], [0.0, 2.54, 29.66], [-0.0, 7.6, 31.68], [-8.78, -2.55, 33.73], [-0.06, 2.54, 35.44], [-2.19, 3.81, 6.88], [-10.98, 1.27, 8.59], [-2.19, 6.34, 10.65], [-2.2, 3.8, 12.69], [0.0, 5.07, 14.4], [-2.2, 6.34, 17.42], [0.0, 7.61, 19.14], [0.0, 5.07, 21.17], [-2.2, 6.34, 23.21], [0.0, 7.61, 24.93], [-10.98, 1.27, 27.94], [-2.2, 6.34, 29.66], [-2.2, 3.81, 31.73], [-0.01, 5.09, 33.77], [-2.17, 6.35, 35.52], [-4.3, 2.64, 69.92], [-8.66, 4.54, 69.43], [-6.25, 4.54, 68.4], [-2.8, 0.73, 69.04], [-1.02, 2.64, 68.73], [-9.49, -1.17, 67.85], [-7.06, -1.17, 66.71], [-3.4, 0.74, 66.56], [-10.38, -3.07, 66.24], [-1.77, 2.64, 66.17], [-6.52, 4.53, 64.06], [-1.29, 2.64, 63.73], [-4.68, 2.63, 63.68], [-10.59, -3.07, 63.68], [-8.65, -1.16, 63.27], [-6.52, 4.55, 61.44], [-4.59, 2.66, 61.03], [-10.5, -3.04, 61.03], [-2.9, 0.75, 60.98], [-8.66, -1.14, 60.66], [-1.68, 0.72, 58.86], [-5.7, 2.63, 58.76], [-0.37, 2.62, 58.05], [-8.31, 4.56, 57.19], [-5.69, 0.73, 57.1], [-3.14, 0.75, 56.73], [-1.7, 2.64, 55.67], [-8.61, -1.13, 55.35], [-5.96, 2.63, 55.18], [-0.14, 0.72, 54.8], [-2.85, 2.66, 53.36], [-8.02, 4.56, 52.98], [-5.38, 0.7, 52.82], [-1.3, 0.75, 52.49], [-10.83, -1.18, 51.43], [-8.28, -1.15, 51.06], [-5.66, 2.62, 50.98], [-2.63, 0.76, 50.11], [-8.28, 4.55, 49.41], [-1.3, 2.66, 49.3], [-5.32, 0.73, 47.51], [-0.09, 2.64, 47.18], [-3.48, 2.63, 47.13], [-9.39, -3.07, 47.13], [-7.45, -1.16, 46.73], [-5.32, 0.74, 44.89], [-3.39, 2.66, 44.48], [-9.3, -3.04, 44.48], [-1.7, 0.75, 44.43], [-7.46, -1.14, 44.11], [-1.21, 0.74, 41.98], [-3.59, 2.67, 41.91], [-10.57, -1.17, 41.55], [-6.93, 4.59, 41.49], [-4.51, 0.78, 40.33], [-1.99, 0.76, 39.4], [-0.22, 2.64, 39.05], [-7.72, -1.14, 39.77], [-5.42, 2.68, 38.79], [-9.64, -3.09, 38.31], [-4.3, -1.17, 69.92], [-8.66, 0.74, 69.43], [-6.25, 0.73, 68.4], [-2.8, 4.54, 69.04], [-1.02, 6.44, 68.73], [-9.49, 2.64, 67.85], [-7.06, 2.64, 66.71], [-3.4, 4.54, 66.56], [-10.38, 0.73, 66.24], [-1.77, 6.45, 66.17], [-6.52, 0.73, 64.06], [-1.29, 6.44, 63.73], [-4.68, -1.17, 63.68], [-10.59, 0.73, 63.68], [-8.65, 2.64, 63.27], [-6.52, 0.74, 61.44], [-4.59, -1.15, 61.03], [-10.5, 0.76, 61.03], [-2.9, 4.56, 60.98], [-8.66, 2.67, 60.66], [-1.68, 4.53, 58.86], [-5.7, -1.17, 58.76], [-0.37, 6.43, 58.05], [-8.31, 0.76, 57.19], [-5.69, 4.53, 57.1], [-3.14, 4.55, 56.73], [-1.7, 6.44, 55.67], [-8.61, 2.67, 55.35], [-5.96, -1.17, 55.18], [-0.14, 4.53, 54.8], [-2.85, 6.47, 53.36], [-8.02, 0.75, 52.98], [-5.38, 4.51, 52.82], [-1.3, 4.55, 52.49], [-10.83, 2.63, 51.43], [-8.28, 2.65, 51.06], [-5.66, -1.18, 50.98], [-2.63, 4.56, 50.11], [-8.28, 0.75, 49.41], [-1.3, 6.47, 49.3], [-5.32, 4.53, 47.51], [-0.09, 6.44, 47.18], [-3.48, -1.17, 47.13], [-9.39, 0.73, 47.13], [-7.45, 2.64, 46.73], [-5.32, 4.55, 44.89], [-3.39, -1.15, 44.48], [-9.3, 0.76, 44.48], [-1.7, 4.56, 44.43], [-7.46, 2.67, 44.11], [-1.2, 4.53, 41.99], [-3.57, -1.13, 41.92], [-10.58, 2.64, 41.55], [-6.93, 0.73, 41.49], [-4.51, 4.57, 40.33], [-1.99, 4.54, 39.41], [-0.27, 6.45, 39.05], [-7.83, 2.67, 39.85], [-5.29, -1.13, 38.76], [-9.65, 0.75, 38.31]], "largest_force_eV_per_A": 0.025}, "notes_on_the_results": {"warnings": ["Spin–orbit coupling may close or invert Bi₂Te₃'s gap, so its edges may be out by a few tenths of an eV.", "The comparison with measurements had no search of the whole zone, and took every spin–orbit shift from r²SCAN, so it doesn't test how the edges of Bi₂Te₃ and Bi₂In₄S₉ are found here.", "Another pair of endings ties with the first, in this ranking or in the potential's alone, so its values could have come first."], "why_null": "Values of other_endings that aren't known to be sound are left out."}, "run_times": ["structure search with the learned potential PET-MAD and D3 (195 atoms): 577 s on 16 vCPUs (AMD EPYC).", "r²SCAN+rVV10 potentials and edges of a bulk crystal in our DFT code, 2 runs (5 to 30 atoms): 7 to 28 s each on 16 vCPUs (AMD EPYC).", "HSE06 band edges of a bulk crystal in our DFT code (5 atoms): 10 s on 16 vCPUs (AMD EPYC).", "HSE06 band edges of a bulk crystal in our DFT code (30 atoms): 12 s on 60 vCPUs (AMD EPYC).", "r²SCAN+rVV10 relaxation of a slab in our DFT code, 7 runs (75 to 195 atoms): 39 to 1,036 s each on 16 vCPUs (AMD EPYC, Intel Xeon).", "r²SCAN+rVV10 single point of a slab in our DFT code, 3 runs (195 atoms): 211 to 391 s each on 60 vCPUs (Intel Xeon).", "r²SCAN+rVV10 single point of a slab in our DFT code, 4 runs (75 to 120 atoms): 59 to 113 s each on 16 vCPUs (AMD EPYC, Intel Xeon).", "HSE06 band edges of Bi₂Te₃, at listed points and over the zone, in our DFT code (5 atoms): 14 s on 16 vCPUs (AMD EPYC).", "HSE06 band edges of Bi₂Te₃ over the zone, without and with spin–orbit coupling, each started from r²SCAN, in our DFT code (5 atoms): 174 s on 16 vCPUs (Intel Xeon).", "HSE06 band edges of Bi₂In₄S₉, at listed points and over the zone, in our DFT code (30 atoms): 33 s on 16 vCPUs (AMD EPYC).", "HSE06 band edges of Bi₂In₄S₉ over the zone, without and with spin–orbit coupling, each started from r²SCAN, in our DFT code (30 atoms): 1,197 s on 16 vCPUs (Intel Xeon)."]}